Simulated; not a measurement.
{"material": "amorphous Si₅₀La₄₀Y₁₀ oxynitride with 21% N", "family": "silicate, aluminate and oxynitride glasses", "design": {"Al": 0, "Mg": 0, "Sr": 0, "La": 40, "Y": 10, "Sc": 0, "Ta": 0, "Ti": 0, "nitrogen": 21}, "nominal_atomic_percent": {"Si": 19.35, "La": 15.48, "Y": 3.87, "O": 48.42, "N": 12.87}, "method": "One small cell of this glass, which a learned potential quenched from the melt. r²SCAN in the DFT code relaxed the atoms without spin, in a cell whose volume the potential had set, and HSE06 was run on the result. A gap lies between a cell's highest filled and lowest empty levels at Γ, so tail and defect states count. The formation energy is from the elements' crystals and O₂ and N₂ molecules, with no correction. The quench is many orders of magnitude faster than any real melt's, and the glass has no hydrogen or pores, so a deposited film may be denser or lighter. This composition may crystallise, unmix or lose nitrogen when it is really melted.", "check_against_measurements": "None of these values has been checked against measurements.", "atoms_in_the_cell": {"La": 13, "N": 10, "O": 39, "Si": 15, "Y": 3}, "shows_crystalline_order": false, "formation_energy_ev_per_atom": -3.008, "r2scan_gap_ev": 3.834, "hse06_gap_ev": 4.905, "relaxation": {"converged": true, "steps": 9, "energy_change_ev": -0.12, "largest_force_left_ev_per_angstrom": 0.048}, "structure_from_the_learned_potential": {"cubic_cell_side_angstrom": 10.472, "positions_angstrom": {"La": [[5.968, 0.757, 4.312], [7.367, 4.366, 3.888], [8.708, 1.192, 1.761], [7.021, 5.839, 8.298], [0.841, 4.125, 3.377], [7.99, 1.903, 8.319], [0.314, 6.167, 9.446], [9.493, 7.92, 3.141], [3.923, 1.625, 8.346], [3.846, 4.062, 0.665], [1.86, 0.576, 2.756], [5.591, 7.57, 1.849], [0.649, 10.311, 9.035]], "N": [[4.221, 9.758, 6.549], [2.535, 8.109, 4.784], [5.279, 8.598, 4.209], [4.538, 9.588, 0.948], [0.535, 3.972, 6.203], [3.168, 10.0, 9.065], [5.159, 3.326, 4.773], [3.061, 5.279, 4.43], [1.623, 8.693, 7.42], [9.562, 3.018, 10.028]], "O": [[1.677, 2.113, 9.748], [8.662, 5.649, 10.322], [5.175, 4.741, 2.545], [2.676, 5.546, 8.755], [5.852, 1.861, 6.893], [9.976, 8.25, 9.876], [0.744, 1.788, 4.679], [8.037, 1.773, 4.069], [6.062, 0.48, 9.463], [1.026, 6.508, 3.131], [7.186, 4.097, 6.475], [10.346, 8.685, 5.301], [8.769, 10.468, 9.97], [10.078, 10.232, 2.999], [4.217, 7.644, 8.086], [7.359, 8.18, 9.222], [0.976, 6.425, 6.19], [8.256, 3.771, 1.787], [7.929, 0.07, 6.936], [2.775, 7.653, 10.276], [3.493, 7.056, 2.376], [8.058, 8.6, 1.302], [1.305, 4.451, 0.588], [7.219, 6.845, 3.707], [4.949, 6.085, 10.115], [7.031, 3.729, 9.72], [4.734, 4.205, 7.434], [10.4, 1.349, 7.105], [7.789, 9.252, 4.446], [9.313, 5.784, 7.493], [4.387, 1.877, 0.31], [6.367, 0.883, 1.786], [1.722, 9.819, 0.792], [3.629, 0.133, 4.112], [0.507, 2.297, 1.728], [9.41, 5.435, 4.676], [3.086, 3.19, 2.824], [6.781, 7.584, 6.367], [2.464, 2.436, 6.718]], "Si": [[3.683, 6.694, 9.311], [6.739, 8.014, 4.793], [8.483, 8.839, 10.221], [10.12, 5.375, 6.148], [5.373, 0.555, 0.518], [1.22, 8.057, 5.928], [2.582, 6.762, 3.653], [0.901, 2.348, 6.229], [0.66, 2.972, 0.202], [4.132, 4.151, 3.704], [8.361, 4.079, 0.173], [3.109, 9.281, 0.134], [3.245, 9.008, 7.7], [3.884, 9.195, 4.944], [5.701, 3.412, 6.373]], "Y": [[6.325, 9.38, 7.686], [9.361, 0.252, 5.213], [2.704, 4.741, 6.628]]}}, "structure_relaxed_by_dft": {"cubic_cell_side_angstrom": 10.472, "positions_angstrom": {"La": [[5.959, 0.749, 4.253], [7.361, 4.348, 3.87], [8.71, 1.192, 1.754], [7.006, 5.84, 8.286], [0.823, 4.152, 3.35], [8.012, 1.921, 8.279], [0.314, 6.193, 9.413], [9.495, 7.945, 3.123], [3.948, 1.614, 8.312], [3.796, 4.018, 0.634], [1.873, 0.617, 2.791], [5.589, 7.54, 1.861], [0.657, 10.329, 9.06]], "N": [[4.233, 9.718, 6.565], [2.544, 8.069, 4.83], [5.298, 8.621, 4.201], [4.578, 9.578, 0.933], [0.506, 3.964, 6.295], [3.158, 9.998, 9.076], [5.192, 3.345, 4.738], [3.009, 5.232, 4.401], [1.612, 8.666, 7.445], [9.591, 3.034, 9.991]], "O": [[1.768, 2.236, 9.76], [8.679, 5.671, 10.324], [5.131, 4.751, 2.513], [2.668, 5.539, 8.804], [5.849, 1.864, 6.867], [9.993, 8.258, 9.926], [0.72, 1.811, 4.694], [8.05, 1.805, 4.037], [6.079, 0.481, 9.441], [1.015, 6.527, 3.138], [7.173, 4.089, 6.472], [10.347, 8.671, 5.308], [8.783, 10.466, 9.952], [10.086, 10.231, 3.013], [4.214, 7.619, 8.112], [7.388, 8.159, 9.23], [0.939, 6.412, 6.222], [8.281, 3.808, 1.765], [7.891, 0.086, 6.893], [2.782, 7.654, 10.306], [3.493, 7.068, 2.409], [8.037, 8.648, 1.302], [1.259, 4.49, 0.66], [7.224, 6.844, 3.704], [4.942, 6.053, 10.128], [7.064, 3.757, 9.696], [4.714, 4.183, 7.407], [10.403, 1.322, 7.111], [7.794, 9.262, 4.432], [9.262, 5.781, 7.499], [4.411, 1.866, 0.271], [6.371, 0.914, 1.768], [1.745, 9.84, 0.815], [3.61, 0.11, 4.145], [0.506, 2.278, 1.701], [9.409, 5.395, 4.685], [3.093, 3.14, 2.812], [6.778, 7.57, 6.353], [2.458, 2.423, 6.7]], "Si": [[3.683, 6.689, 9.346], [6.752, 8.016, 4.786], [8.487, 8.848, 10.23], [10.085, 5.362, 6.166], [5.393, 0.548, 0.501], [1.207, 8.041, 5.95], [2.567, 6.759, 3.664], [0.891, 2.342, 6.244], [0.671, 3.001, 0.202], [4.123, 4.131, 3.683], [8.39, 4.091, 0.149], [3.122, 9.286, 0.153], [3.245, 8.993, 7.718], [3.893, 9.172, 4.96], [5.692, 3.405, 6.353]], "Y": [[6.346, 9.367, 7.702], [9.367, 0.252, 5.203], [2.671, 4.746, 6.639]]}}, "run_times": ["a learned potential's quench at 7 K/ps in LAMMPS, 4 melts to a run, 4 runs (398 to 403 atoms): 3,228 to 4,548 s each on 4 vCPUs (AMD EPYC).", "a learned potential's quench of 6 small cells in LAMMPS (80 atoms): 207 s on 4 vCPUs (AMD EPYC).", "r²SCAN relaxation, 6 runs (78 to 80 atoms): 30 to 134 s each on 16 vCPUs (AMD EPYC, Intel Xeon).", "r²SCAN single point, 6 runs (78 to 80 atoms): 6 to 15 s each on 16 vCPUs (AMD EPYC, Intel Xeon).", "HSE06 single point, 6 runs (78 to 80 atoms): 16 to 39 s each on 16 vCPUs (AMD EPYC, Intel Xeon)."]}